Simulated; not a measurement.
{"title": "Ordered monolayers of R–C≡CH (R = butyl) on bare Mo(110)", "method": "Plane-wave PAW DFT in VASP 6.6.1, at 0 K with no vibrations. rev-vdW-DF2 relaxed the structures, and r²SCAN+rVV10, optB88-vdW and BEEF-vdW are single points on those. The three vdW-DFs use VASP's recommended PAW datasets at 500 eV, and r²SCAN+rVV10 harder ones at 600 eV. The single points have real-space projectors, a dipole correction and on a metal a finer mesh of k-points than the relaxations. Smearing is Gaussian, of 0.15 eV on a metal and otherwise 0.03, and energies are extrapolated to none. At each density, rigid molecules with extended chains were packed from random starts, the learned potential PET-MAD-S with D3 relaxed and varied the best of those, and DFT relaxed the lowest few. The free molecule is the lowest of up to four conformers, with its chain extended.", "known_errors": "This kind of calculation missed our marks against measured monolayers, each of which was compared at its measured density, or else at the one with the lowest energy per molecule. For 33 layers the change of work function was off by 0.5 to 0.6 eV (69 to 87%, by the functional), mostly too negative, which is about as poor as guessing one value. Only 8 of those were measured from a clean face, and there rev-vdW-DF2 was off by 0.4 eV (56%). The tilts of 22 were off by 23° (109%), mostly too large. The thicknesses of 13 were off by 18%, and the densities of 18 by 19%, both mostly too small. The energies are unchecked. A second, harder search of 55 random layers found a packing over 0.1 eV lower for 3 of them, by up to 0.3 eV (16%). It moved their changes of work function, which depend strongly on the packing, by about 0.14 eV (12%) on average, and by up to 1.6 eV. Finer k-points moved 16 layers' energies by at most 0.02 eV (0.3% on average). The layer is a perfect crystal with at most three molecules in its cell, on a flat face. So small a cell can space the heads unevenly, which overstates a layer's crowding. A real layer has disordered chains, domains and pinholes, and may rebuild the face, as thiolates do on Cu, Ag and Au by binding adatoms. The search started from the stated form of the head, with acidic protons free to move, so another form may be lower. No barrier to forming the layer, or to its falling apart, was calculated. The energies leave out the entropy that a gas loses on binding, and any solvent, so they don't by themselves say which density forms. ", "face": {"name": "bare Mo(110)", "made": "The slab was cut from the bulk crystal, with 4 atomic layers. The lowest 2 are held at the bulk's places. It keeps the lattice constants of r²SCAN+rVV10, and was relaxed again in each layer's own cell."}, "molecule": {"formula": "C₆H₁₀", "smiles": "C#CCCCC", "R": "butyl"}, "equation": "R–C≡CH → RCC* + ½ H₂", "notation": "* marks what is on the face, and a negative energy is downhill from the clean face and the gas. A tilt is from the face's normal, and the thickness runs from the clean face's highest atom to each molecule's highest, both other than H, and is averaged over the cell's molecules. The change of work function is that of the vacuum level over the face, against that under the slab.", "layers": [{"molecules_per_nm²": 4.77, "area_per_molecule_Å²": 21.0, "molecules_in_the_cell": 1, "k_points": "9×10", "energy_of_the_equation_per_molecule_eV": {"rev-vdW-DF2": -3.61, "r²SCAN+rVV10": -3.88, "optB88-vdW": -3.56, "BEEF-vdW": -3.08}, "energy_per_area_in_rev-vdW-DF2_eV_per_nm²": -17.2, "change_of_work_function_eV": {"rev-vdW-DF2": -0.9, "r²SCAN+rVV10": -0.92, "optB88-vdW": -0.85, "BEEF-vdW": -0.75}, "work_function_of_the_clean_slab_eV": {"rev-vdW-DF2": 4.83, "r²SCAN+rVV10": 4.76, "optB88-vdW": 4.84, "BEEF-vdW": 4.79}, "tilt_of_each_tail_degrees": [42], "thickness_Å": 5.9, "gauche_bonds_within_the_cell's_tails": 0, "each_molecule's_bonds_to_the_face_Å": ["C–Mo 2.00, C–Mo 2.15, C–Mo 2.15, C–Mo 2.17, C–Mo 2.42, C–Mo 2.43"], "packings_relaxed_with_the_potential": 52, "DFT's_other_packings_above_it_eV_per_molecule": [0.02, 0.15]}, {"molecules_per_nm²": 4.09, "area_per_molecule_Å²": 24.5, "molecules_in_the_cell": 2, "k_points": "5×8", "energy_of_the_equation_per_molecule_eV": {"rev-vdW-DF2": -3.63, "r²SCAN+rVV10": -3.88, "optB88-vdW": -3.56, "BEEF-vdW": -3.12}, "energy_per_area_in_rev-vdW-DF2_eV_per_nm²": -14.8, "change_of_work_function_eV": {"rev-vdW-DF2": -0.88, "r²SCAN+rVV10": -0.91, "optB88-vdW": -0.84, "BEEF-vdW": -0.72}, "work_function_of_the_clean_slab_eV": {"rev-vdW-DF2": 4.84, "r²SCAN+rVV10": 4.77, "optB88-vdW": 4.85, "BEEF-vdW": 4.79}, "tilt_of_each_tail_degrees": [41, 41], "thickness_Å": 5.9, "gauche_bonds_within_the_cell's_tails": 0, "each_molecule's_bonds_to_the_face_Å": ["C–Mo 2.01, C–Mo 2.15, C–Mo 2.17, C–Mo 2.18, C–Mo 2.39, C–Mo 2.42", "C–Mo 2.02, C–Mo 2.18, C–Mo 2.18, C–Mo 2.19, C–Mo 2.35, C–Mo 2.36"], "packings_relaxed_with_the_potential": 78, "DFT's_other_packings_above_it_eV_per_molecule": [0.03, 0.11]}, {"molecules_per_nm²": 3.58, "area_per_molecule_Å²": 28.0, "molecules_in_the_cell": 1, "k_points": "8×8", "energy_of_the_equation_per_molecule_eV": {"rev-vdW-DF2": -3.75, "r²SCAN+rVV10": -4.01, "optB88-vdW": -3.68, "BEEF-vdW": -3.23}, "energy_per_area_in_rev-vdW-DF2_eV_per_nm²": -13.4, "change_of_work_function_eV": {"rev-vdW-DF2": -0.88, "r²SCAN+rVV10": -0.92, "optB88-vdW": -0.85, "BEEF-vdW": -0.73}, "work_function_of_the_clean_slab_eV": {"rev-vdW-DF2": 4.86, "r²SCAN+rVV10": 4.76, "optB88-vdW": 4.85, "BEEF-vdW": 4.79}, "tilt_of_each_tail_degrees": [49], "thickness_Å": 5.4, "gauche_bonds_within_the_cell's_tails": 0, "each_molecule's_bonds_to_the_face_Å": ["C–Mo 2.04, C–Mo 2.17, C–Mo 2.17, C–Mo 2.21, C–Mo 2.33, C–Mo 2.34"], "packings_relaxed_with_the_potential": 64, "DFT's_other_packings_above_it_eV_per_molecule": [0.03, 0.06]}], "between_the_densities": {"molecules_per_nm²_with_the_lowest_energy_per_molecule": {"rev-vdW-DF2": 3.58, "r²SCAN+rVV10": 3.58, "optB88-vdW": 3.58, "BEEF-vdW": 3.58}, "one_density_is_within_0.05_eV_of_the_lowest_in_every_method": true, "energy_of_each_added_molecule_eV": {"from 3.58 to 4.09 per nm²": {"rev-vdW-DF2": -2.7, "r²SCAN+rVV10": -3.0, "optB88-vdW": -2.8, "BEEF-vdW": -2.4}, "from 4.09 to 4.77 per nm²": {"rev-vdW-DF2": -3.5, "r²SCAN+rVV10": -3.8, "optB88-vdW": -3.5, "BEEF-vdW": -2.8}}, "note": "An added molecule's energy is a small difference between two layers, which magnifies their errors several times."}, "structure_of_one_layer": {"molecules_per_nm²": 4.77, "cell_Å": [[0.908, 5.134, 0.0], [-3.63, 2.567, 0.0], [0.0, 0.0, 36.0]], "atoms_Å": ["Mo -2.72 3.85 1.00 held", "Mo -1.82 5.13 3.22 held", "Mo -1.82 1.28 5.45", "Mo -0.92 2.57 7.62", "Mo 0.00 3.85 1.00 held", "Mo 0.00 0.00 3.22 held", "Mo -2.72 3.86 5.44", "Mo -1.79 5.12 7.75", "Mo -1.82 1.28 1.00 held", "Mo -0.91 2.57 3.22 held", "Mo -0.00 3.85 5.46", "Mo -0.01 0.01 7.63", "C 0.52 3.48 8.93", "C -0.58 4.25 9.33", "C -0.84 4.51 10.81", "C 0.24 5.40 11.43", "C -0.03 5.72 12.90", "C 1.07 6.57 13.53", "H -0.87 3.54 11.34", "H -1.83 4.98 10.93", "H 1.23 4.91 11.32", "H 0.31 6.34 10.84", "H -1.00 6.25 12.98", "H -0.15 4.78 13.47", "H 1.21 7.52 12.98", "H 2.03 6.04 13.53", "H 0.83 6.83 14.58"]}, "run_times": ["rev-vdW-DF2 relaxation of a molecule in VASP, with the learned potential PET-MAD-S choosing the steps (16 atoms): 193 s on 32 vCPUs (AMD EPYC).", "single points of a molecule in VASP, in rev-vdW-DF2, optB88-vdW, BEEF-vdW (16 atoms): 269 s on 32 vCPUs (AMD EPYC).", "single points of a molecule in VASP, in r²SCAN+rVV10 (16 atoms): 218 s on 32 vCPUs (AMD EPYC).", "rev-vdW-DF2 relaxation of a molecule in VASP, with the learned potential PET-MAD-S choosing the steps (2 atoms): 160 s on 8 vCPUs (AMD EPYC).", "single points of a molecule in VASP, in rev-vdW-DF2, optB88-vdW, BEEF-vdW (2 atoms): 206 s on 8 vCPUs (AMD EPYC).", "single points of a molecule in VASP, in r²SCAN+rVV10 (2 atoms): 183 s on 8 vCPUs (AMD EPYC).", "search over packings with the learned potential PET-MAD-S and D3, 2 runs (27 to 31 atoms): 116 to 135 s each on 16 vCPUs (AMD EPYC).", "rev-vdW-DF2 relaxation in VASP, with the learned potential PET-MAD-S choosing the steps, 16 runs (12 to 31 atoms): 652 to 3,077 s each on 16 vCPUs (AMD EPYC, Intel Xeon).", "single points in VASP, in rev-vdW-DF2, optB88-vdW, BEEF-vdW, 11 runs (12 to 31 atoms): 1,659 to 5,323 s each on 16 vCPUs (AMD EPYC, Intel Xeon).", "single points in VASP, in r²SCAN+rVV10, 6 runs (12 to 58 atoms): 1,664 to 7,915 s each on 32 vCPUs (AMD EPYC).", "single points in VASP, in rev-vdW-DF2, with spin, 2 runs (27 to 31 atoms): 889 to 983 s each on 16 vCPUs (AMD EPYC).", "search over packings with the learned potential PET-MAD-S and D3 (58 atoms): 281 s on 32 vCPUs (AMD EPYC).", "rev-vdW-DF2 relaxation in VASP, with the learned potential PET-MAD-S choosing the steps, 3 runs (58 atoms): 1,570 to 13,304 s each on 32 vCPUs (AMD EPYC, Intel Xeon).", "single points in VASP, in rev-vdW-DF2, optB88-vdW, BEEF-vdW, 3 runs (58 atoms): 3,332 to 4,252 s each on 32 vCPUs (AMD EPYC, Intel Xeon).", "single points in VASP, in rev-vdW-DF2, with spin (58 atoms): 1,464 s on 32 vCPUs (AMD EPYC)."]}